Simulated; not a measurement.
{"material": "amorphous Si₄₂Al₃₅Y₂₃ oxynitride with 11% N", "family": "silicate, aluminate and oxynitride glasses", "design": {"Al": 35, "Mg": 0, "Sr": 0, "La": 0, "Y": 23, "Sc": 0, "Ta": 0, "Ti": 0, "nitrogen": 11}, "nominal_atomic_percent": {"Si": 16.02, "Al": 13.35, "Y": 8.78, "O": 55.04, "N": 6.8}, "method": "One small cell of this glass, which a learned potential quenched from the melt. r²SCAN in the DFT code relaxed the atoms without spin, in a cell whose volume the potential had set, and HSE06 was run on the result. A gap lies between a cell's highest filled and lowest empty levels at Γ, so tail and defect states count. The formation energy is from the elements' crystals and O₂ and N₂ molecules, with no correction. The quench is many orders of magnitude faster than any real melt's, and the glass has no hydrogen or pores, so a deposited film may be denser or lighter. This composition may crystallise, unmix or lose nitrogen when it is really melted.", "check_against_measurements": "None of these values has been checked against measurements.", "atoms_in_the_cell": {"Al": 10, "N": 5, "O": 44, "Si": 13, "Y": 7}, "shows_crystalline_order": false, "formation_energy_ev_per_atom": -3.014, "r2scan_gap_ev": 4.024, "hse06_gap_ev": 4.978, "relaxation": {"converged": true, "steps": 5, "energy_change_ev": -0.064, "largest_force_left_ev_per_angstrom": 0.046}, "structure_from_the_learned_potential": {"cubic_cell_side_angstrom": 10.091, "positions_angstrom": {"Al": [[1.592, 9.351, 0.291], [8.359, 0.354, 6.411], [0.964, 0.509, 5.959], [1.743, 5.732, 6.456], [9.834, 3.156, 5.897], [7.502, 8.67, 2.566], [2.217, 3.347, 4.721], [9.745, 3.26, 2.567], [8.82, 7.979, 10.073], [9.926, 7.905, 7.262]], "N": [[8.114, 0.335, 2.338], [0.324, 1.951, 1.442], [2.645, 5.204, 4.881], [7.98, 3.042, 3.11], [9.878, 9.429, 0.33]], "O": [[0.567, 3.372, 4.106], [2.46, 9.32, 1.883], [8.291, 1.564, 10.016], [3.01, 7.668, 3.844], [1.492, 7.514, 6.768], [5.912, 4.575, 4.217], [1.654, 2.312, 6.131], [8.125, 3.933, 5.661], [0.742, 6.625, 3.223], [4.503, 1.01, 6.299], [8.346, 5.632, 3.693], [7.258, 7.991, 4.11], [8.936, 7.133, 6.069], [2.065, 3.39, 9.622], [1.539, 9.854, 4.475], [2.963, 5.546, 7.678], [4.749, 3.682, 7.576], [9.444, 1.405, 5.537], [3.008, 5.488, 2.184], [9.812, 9.596, 6.959], [5.803, 1.951, 2.003], [5.916, 8.646, 1.782], [7.194, 9.098, 6.361], [4.966, 1.691, 9.142], [3.041, 2.388, 1.783], [4.814, 4.079, 0.174], [4.943, 6.666, 0.15], [7.132, 8.182, 9.574], [4.036, 0.07, 3.719], [7.394, 1.178, 7.618], [9.295, 2.98, 7.812], [2.216, 10.023, 7.249], [2.209, 8.158, 9.196], [6.594, 6.451, 6.398], [0.312, 4.805, 6.566], [9.412, 7.018, 8.698], [3.829, 2.631, 4.351], [6.283, 1.249, 4.373], [9.778, 4.819, 1.682], [4.12, 8.143, 7.157], [7.042, 3.549, 8.82], [8.639, 7.343, 1.734], [4.771, 9.246, 9.7], [2.305, 0.868, 9.929]], "Si": [[9.222, 0.747, 1.03], [7.113, 1.608, 2.943], [7.528, 4.285, 4.175], [2.658, 9.228, 3.524], [9.421, 6.098, 2.571], [7.443, 7.634, 5.641], [2.327, 6.21, 3.489], [5.693, 8.057, 0.265], [8.103, 2.273, 8.605], [4.667, 1.244, 4.725], [5.413, 3.266, 9.009], [1.822, 2.26, 0.7], [2.623, 8.458, 7.616]], "Y": [[8.444, 5.237, 7.463], [4.349, 0.561, 1.215], [3.145, 5.584, 9.858], [5.557, 9.809, 7.743], [4.634, 3.861, 2.433], [4.69, 5.42, 6.21], [2.969, 2.039, 7.926]]}}, "structure_relaxed_by_dft": {"cubic_cell_side_angstrom": 10.091, "positions_angstrom": {"Al": [[1.592, 9.357, 0.298], [8.357, 0.356, 6.4], [0.959, 0.509, 5.957], [1.756, 5.746, 6.447], [9.832, 3.156, 5.9], [7.484, 8.658, 2.58], [2.211, 3.332, 4.704], [9.745, 3.264, 2.549], [8.823, 7.987, 10.069], [9.923, 7.904, 7.264]], "N": [[8.087, 0.324, 2.334], [0.32, 1.947, 1.439], [2.642, 5.2, 4.87], [7.984, 3.043, 3.102], [9.879, 9.431, 0.33]], "O": [[0.564, 3.39, 4.09], [2.464, 9.325, 1.89], [8.282, 1.549, 10.014], [3.007, 7.668, 3.839], [1.499, 7.525, 6.776], [5.917, 4.578, 4.205], [1.641, 2.337, 6.138], [8.121, 3.941, 5.663], [0.738, 6.624, 3.219], [4.493, 1.001, 6.311], [8.361, 5.617, 3.693], [7.24, 7.975, 4.127], [8.931, 7.106, 6.082], [2.069, 3.389, 9.619], [1.541, 9.855, 4.479], [2.986, 5.552, 7.653], [4.761, 3.679, 7.58], [9.446, 1.41, 5.533], [2.987, 5.497, 2.163], [9.803, 9.593, 6.956], [5.785, 1.961, 2.027], [5.908, 8.612, 1.781], [7.205, 9.083, 6.377], [4.965, 1.693, 9.143], [3.032, 2.406, 1.779], [4.824, 4.077, 0.171], [4.942, 6.673, 0.102], [7.134, 8.188, 9.577], [4.042, 0.072, 3.716], [7.408, 1.188, 7.61], [9.309, 2.995, 7.828], [2.191, 10.036, 7.283], [2.215, 8.158, 9.209], [6.581, 6.45, 6.412], [0.317, 4.82, 6.557], [9.421, 7.014, 8.707], [3.839, 2.632, 4.356], [6.287, 1.242, 4.386], [9.789, 4.822, 1.658], [4.12, 8.182, 7.16], [7.047, 3.541, 8.837], [8.637, 7.344, 1.734], [4.787, 9.252, 9.701], [2.3, 0.876, 9.933]], "Si": [[9.218, 0.74, 1.044], [7.11, 1.609, 2.951], [7.531, 4.283, 4.169], [2.66, 9.232, 3.527], [9.422, 6.092, 2.566], [7.443, 7.617, 5.654], [2.324, 6.21, 3.479], [5.691, 8.054, 0.26], [8.109, 2.271, 8.607], [4.669, 1.237, 4.736], [5.42, 3.262, 9.008], [1.815, 2.265, 0.698], [2.625, 8.475, 7.632]], "Y": [[8.454, 5.227, 7.473], [4.346, 0.562, 1.219], [3.149, 5.576, 9.837], [5.583, 9.815, 7.762], [4.631, 3.866, 2.411], [4.707, 5.376, 6.172], [2.951, 2.033, 7.946]]}}, "run_times": ["a learned potential's quench at 7 K/ps in LAMMPS, 4 melts to a run, 4 runs (401 atoms): 2,898 to 6,340 s each on 4 vCPUs (AMD EPYC).", "a learned potential's quench of 6 small cells in LAMMPS (81 atoms): 356 s on 4 vCPUs (AMD EPYC).", "r²SCAN relaxation, 6 runs (79 to 81 atoms): 26 to 71 s each on 16 vCPUs (Intel Xeon).", "r²SCAN single point, 6 runs (79 to 81 atoms): 6 to 17 s each on 16 vCPUs (Intel Xeon).", "HSE06 single point, 6 runs (79 to 81 atoms): 16 to 30 s each on 16 vCPUs (Intel Xeon)."]}